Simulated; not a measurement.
{"property": "binding of a point defect to a dislocation", "host": "Ir", "host_structure": "fcc", "dislocation": "1/2⟨110⟩ edge dislocation", "burgers_vector": "1/2⟨110⟩, 2.71 Å long", "line": "⟨112⟩", "glide_plane": "{111}", "defect": "Pd in place of Ir", "series": ["Substitutes for Ir, and its vacancy, at the 1/2⟨110⟩ edge dislocation in Ir, by defect", "Pd in place of Ir at the dislocations of Ir, by dislocation", "Substitutional Pd at the 1/2⟨110⟩ edge dislocation in fcc elements, by host"], "definition": "The defect's energy in the perfect crystal less that at its best place found at the core, each over the same cell without it, so that a positive value means attraction. The defect is defined by the atoms added and removed, and may take any shape.", "cell": "A periodic cell of 744 atoms, 9.4 Å long along the line, has two straight dislocations of opposite sign. Each lies 24 Å from the nearest other, and the cell was strained to cancel its mean normal stresses across the line, which leaves shear stresses of up to 1.7 GPa. Like dislocations repeat every 42 Å on a glide plane, which makes a split or spread core narrower than a lone one. One dislocation takes the defect.", "method": "Plane-wave PAW DFT in our DFT code, at 0 K, with no vibrations or spin–orbit coupling. Every run has a cutoff of 330 eV (the middle of its fade, and below the program's default for many elements), with our DFT code's larger frozen core for Ir, and Gaussian smearing of 0.25 eV. PBEsol relaxed the structures, at its own lattice. The values in r²SCAN and RPBE are single points on those, scaled to each one's own volume. Each supercell's energy follows our DFT code's search for lower electronic states, magnetic ones included. The reference is a perfect supercell of 288 atoms with the same length along the line. Forces are under 0.02 eV/Å, with the atoms over 11 Å across the line from the defect held, on a 1×1×2 k-mesh that is shifted by a quarter step. Half-shifted meshes of 2×2×7 and 3×3×7 in the two cells, run from the same moments with no new search, change PBEsol's binding by -0.02 eV, which is added to each method's value. They also decide between places within 0.08 eV.", "search": "At the core the learned potential PET-MAD made 47 relaxations, from unlike sites and from random leaps. DFT relaxed 5 structures: the lowest of those and some sites picked for their strain or bonding. The perfect crystal was searched likewise, with 1 in DFT.", "known_errors": "This kind of calculation narrowly missed its check against measurements. r²SCAN gave 9 of 13 bindings within a factor of 1.5 (median error 18%), while H in Al, N in Fe, O in Ta and Ag in Al were 36 to 70% too weak. Differences between like cases had 13 of 16 signs right, but a median error of 53%, where 50% was allowed. That covers only the hosts Al, Fe, Ni, Cu, Ag, Ta and W. In a test with embedded-atom potentials, this cell bound a vacancy 16% more strongly in Al and 26% more strongly in Cu than a cell over twice as wide. In 5 DFT repeats, a line at least half as long again changed the binding by 0.015 eV (3%) on average. In 11 random cases, a search twice as wide and from another seed changed none by over 0.03 eV (3%). On nine bindings in Al, Cu, Mo and W, eight of them in smaller cells, r²SCAN in VASP differed by 0.012 eV (2%) on average, and by at most 0.035 eV (9%). On 27 in Al, Nb and Ta it differed by 0.029 eV (4%) on average, and most for Fe, whose moments differed too: by 0.12 eV (14%) in Ta, and by 0.23 eV in Nb, where our DFT code found no binding. In 58 tests of r²SCAN, PBEsol and RPBE on small cells, these settings gave forces within 0.5% of those at 600 eV with the default cores.", "binding_energy_eV": {"PBEsol": 0.45, "r²SCAN": 0.52, "RPBE": 0.48}, "agreement": "All find attraction. They span 0.07 eV, or 14% of their mean size.", "by_place": {"about": "PBEsol's binding at each unlike place that it relaxed, on the relaxations' mesh, plus the finer meshes' change of the best place's binding. So the other rows can be 0.1 eV off.", "columns": ["x from the core's middle (Å)", "y", "the clean site's volume (% over the crystal's)", "nearest atoms", "binding (eV)"], "rows": [[-3.2, 1.3, 8.3, "13 Ir at 2.64–3.25 Å", 0.45], [4.2, 1.3, 8.1, "13 Ir at 2.64–3.18 Å", 0.42], [-4.0, -0.9, -2.1, "11 Ir at 2.56–2.78 Å", 0.18], [18.2, -0.3, 0.0, "12 Ir at 2.71–2.74 Å", -0.01, "between the dislocations"], [3.7, -3.2, -3.4, "12 Ir at 2.61–2.77 Å", -0.02]]}, "structures_in_PBEsol": {"about": "Of the main states. Atoms are given in Å from the guest, with z along the line, and at the core y normal to {111}. The crystal's nearest neighbours are 2.71 Å apart. A Löwdin charge depends on its basis, and suits only a comparison of the two places.", "clean_core": {"atoms_unlike_the_crystal's_by_common_neighbour_analysis_in_4.69_ang_of_line": {"hcp": 8, "other": 9}}, "at_the_core": {"ang_from_the_core's_middle": 3.5, "side": "away from the extra half-plane (stretched)", "clean_site's_Voronoi_volume_percent_over_the_crystal's": 8.3, "nearest_atoms": "13 Ir at 2.64–3.25 Å", "ang_off_its_site": 0.07, "host_atoms_that_moved_over_0.3_bonds": 0, "Lowdin_charge_e": 0.2, "moment_added_to_the_cell_muB": 0.0, "atoms": ["Pd 0.00 0.00 0.00", "Ir 0.45 -2.32 -1.18", "Ir -1.42 2.20 0.62", "Ir -0.84 -2.30 1.22", "Ir 1.58 2.12 0.69", "Ir -1.54 0.02 2.26", "Ir 0.03 2.13 -1.73", "Ir 1.61 -0.01 -2.26", "Ir 1.60 -0.02 2.45", "Ir -1.58 0.02 -2.48", "Ir -3.02 0.09 -0.17", "Ir 1.73 -2.27 1.14", "Ir 3.07 -0.01 0.09", "Ir -2.11 -2.21 -1.10", "Ir 0.04 2.10 2.97", "Ir 3.01 -2.26 -1.22", "Ir -2.80 2.27 -1.74", "Ir 3.02 2.13 -1.64"]}, "in_the_perfect_crystal": {"nearest_atoms": "12 Ir at 2.73 Å", "ang_off_its_site": 0.0, "host_atoms_that_moved_over_0.3_bonds": 0, "Lowdin_charge_e": 0.24, "moment_added_to_the_cell_muB": 0.0, "atoms": ["Pd 0.00 0.00 0.00", "Ir -1.36 0.00 -2.36", "Ir 1.36 0.00 2.36", "Ir 1.36 -2.23 -0.79", "Ir 0.00 -2.23 1.57", "Ir 1.36 0.00 -2.36", "Ir 0.00 2.23 -1.57", "Ir -1.36 0.00 2.36", "Ir -1.36 2.23 0.79", "Ir 2.73 0.00 0.00", "Ir -2.73 0.00 0.00", "Ir 1.36 2.23 0.79", "Ir -1.36 -2.23 -0.79", "Ir 2.70 2.21 -1.56", "Ir -2.70 -2.21 1.56", "Ir 0.00 2.21 3.12", "Ir 0.00 -2.21 -3.12", "Ir -2.70 2.21 -1.56", "Ir 2.70 -2.21 1.56"]}}, "run_times": ["PBEsol relaxation of the host alone in the dipole's cell, with a search for lower electronic states, in our DFT code (744 atoms): 332 s on one H200.", "a search of a defect's sites and shapes, with the learned potential PET-MAD, 2 runs (288 to 744 atoms): 93 to 123 s each on 16 vCPUs (Intel Xeon).", "PBEsol relaxation of the defect in the dipole's cell, with a search for lower electronic states, in our DFT code, 5 runs (744 atoms): 314 to 334 s each on one H100.", "PBEsol single point of the host alone in the dipole's cell, on a finer mesh, in our DFT code (744 atoms): 432 s on one H100.", "PBEsol single point of the defect in the dipole's cell, on a finer mesh, in our DFT code, 2 runs (744 atoms): 662 to 881 s each on one H100.", "r²SCAN single point of the defect in the dipole's cell, with a search for lower electronic states, in our DFT code (744 atoms): 460 s on one H100.", "r²SCAN single point of the host alone in the dipole's cell, with a search for lower electronic states, in our DFT code (744 atoms): 437 s on one H100.", "RPBE single point of the defect in the dipole's cell, with a search for lower electronic states, in our DFT code (744 atoms): 271 s on one H100.", "RPBE single point of the host alone in the dipole's cell, with a search for lower electronic states, in our DFT code (744 atoms): 259 s on one H100.", "PBEsol relaxation of the host alone in the perfect supercell, with a search for lower electronic states, in our DFT code (288 atoms): 1,248 s on 16 vCPUs (AMD EPYC).", "PBEsol relaxation of the defect in the perfect supercell, with a search for lower electronic states, in our DFT code (288 atoms): 40 s on one H100.", "PBEsol single point of the host alone in the perfect supercell, on a finer mesh, in our DFT code (288 atoms): 49 s on one H200.", "PBEsol single point of the defect in the perfect supercell, on a finer mesh, in our DFT code (288 atoms): 69 s on one H100.", "r²SCAN single point of the defect in the perfect supercell, with a search for lower electronic states, in our DFT code (288 atoms): 55 s on one H100.", "r²SCAN single point of the host alone in the perfect supercell, with a search for lower electronic states, in our DFT code (288 atoms): 2,017 s on 16 vCPUs (AMD EPYC).", "RPBE single point of the defect in the perfect supercell, with a search for lower electronic states, in our DFT code (288 atoms): 33 s on one H100.", "RPBE single point of the host alone in the perfect supercell, with a search for lower electronic states, in our DFT code (288 atoms): 1,355 s on 16 vCPUs (AMD EPYC)."]}